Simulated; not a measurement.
{"formula": "BaPa2O6", "space_group": "P-3m1", "property": "effective masses", "method": {"name": "r²SCAN without spin–orbit coupling or phonons, as the bare bands' conductivity masses, averaged over each edge's carriers at 300 K", "program": "The DFT code and BoltzTraP2 26.3.1"}, "notes": ["A carrier's mass is the harmonic mean over directions.", "The distance to the next band is the least at one k-point, among the states within 0.1 eV of the edge.", "In reality an actinide's 5f bands are much changed by spin–orbit coupling and by correlation, which are left out, so the figures for any edge that is made of them are only a rough guide.", "Coordinates of k are in the reciprocal axes of the conventional cell.", "The remaining notes are on the crystal's structure and ground state.", "Few compounds of Pa have been made, so a missing competing phase is likelier than usual.", "Where empty 5f levels set the gap, that in r²SCAN can be far narrower than a hybrid functional's, and we haven't tested it against measurement.", "With spin–orbit coupling a gap in r²SCAN is usually too narrow, so it needn't be nearer the real one than the gap without."], "caution": "Some of these results are doubtful; see the notes after them.", "structure": {"cell": {"a": 3.967, "c": 9.801}, "sites": [["Ba", "1a", 0, 0, 0], ["Pa", "2d", "1/3", "2/3", 0.3429], ["O", "2c", 0, 0, 0.2994], ["O", "2d", "1/3", "2/3", 0.1364], ["O", "2d", "1/3", "2/3", 0.5731]], "relaxed_in": "r²SCAN", "starting_structure": "a guess, made by putting other elements into another crystal's structure, and relaxing or resizing it with learned potentials"}, "values": {"electron_mass_mₑ": 11, "electron_masses_by_direction_mₑ": {"in the ab plane": 8.8, "along c": 19}, "electron_density_of_states_mass_mₑ": 23, "effective_density_of_conduction_states_at_300_K_per_cm3": 2.8e+21, "conduction_bottom_at": "near k = (0.22, 0.22, 0.47)", "distance_to_the_next_conduction_band_eV": 0.0, "hole_mass_mₑ": 2.5, "hole_masses_by_direction_mₑ": {"in the ab plane": 3.2, "along c": 1.8}, "hole_density_of_states_mass_mₑ": 7.8, "effective_density_of_valence_states_at_300_K_per_cm3": 5.4e+20, "valence_top_at": "near k = (0, 0.28, 0.02)", "distance_to_the_next_valence_band_eV": 0.09}, "ground_state": {"method": "r²SCAN", "program": "dft", "energy_above_hull_meV_per_atom": 0, "magnetic_order": "none"}, "notes_on_the_results": {"on_the_method": {"known_error": "We have no test on bands as narrow as its electrons', whose masses depend strongly on the functional, and whose real carriers often hop as small polarons."}}, "run_times": {"this_property": ["r²SCAN single point with band energies, 3 runs (9 atoms, 72 k-points): from 5 s (bands at 60 k-points) to 5 s (bands at 2 k-points) on 4 vCPUs (AMD EPYC), summing to 15 s.", "r²SCAN single point with band energies, 3 runs (9 atoms, 72 k-points): from 7 s (bands at 282 k-points) to 8 s (bands at 320 k-points) on 16 vCPUs (AMD EPYC), summing to 22 s.", "BoltzTraP2, band interpolation and Boltzmann transport (9 atoms, 10 bands, 332 irreducible k-points): 13 s on 4 vCPUs (Intel Xeon).", "Together these used 7.7 vCPU-minutes."]}}